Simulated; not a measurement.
{"property": "nucleation of a metal on a surface: a small cluster, flat against heaped", "metal": "Ir", "atoms": 2, "substrate": "bare AlN(10-10)", "series": ["Ir clusters on bare AlN(10-10), by the number of atoms", "Clusters of 2 atoms on bare AlN(10-10), by the metal", "Clusters of 2 Ir atoms, by the substrate"], "slab": "The slab was cut from the bulk crystal, with 4 bilayers and a bare, relaxed back. The lowest 2 are held. Its cell has 96 atoms.", "method": "Plane-wave PAW DFT, with a dipole correction, a 2×2 k-mesh and 0.03 eV of Gaussian smearing, from which the energies are extrapolated to none. r²SCAN+rVV10 (cutoff 570 eV) chose the structures. PBEsol (510 eV) and rev-vdW-DF2 (510 eV) relaxed those again wherever they give a value, with no wider search. All are on r²SCAN+rVV10's lattice. HSE06+D3(BJ) (510 eV) gives single points on r²SCAN+rVV10's structures. In the DFT code each final energy had a search for lower electronic states with collinear spins, which doesn't try every magnetic order. There is no spin–orbit, zero-point or thermal term, and no vibrations were calculated. The free atom is in each method's lowest state, which needn't be the real atom's.", "search": "The learned potentials PET-MAD-S v1.6.0 and PET-OMat-S v1.0.0 (with D3) and a third one relaxed 350 random, grown and altered starts, and any that split or came within 4.3 Å of its periodic image was dropped. r²SCAN+rVV10 at 450 eV on a 1×1 k-mesh shifted off Γ began to relax 12 of their low structures, and went on with 2, of which 2 had the full settings. A potential also chose some of the relaxations' steps, but every structure here ends on DFT's own forces (at most 0.06 eV/Å, or 0.08 in the other relaxed methods).", "definitions": "A cluster is heaped if an atom sits on top of others, or stands over 1.2 Å above one and clearly further from the slab, so an upright one counts. Any other is called flat, and can be tilted, puckered or even three-dimensional. Either may be a saddle. One under which a bond of the slab has parted counts apart, as reacted. Reactions, alloying and defects weren't searched for. But for their difference, the energies are of the lower of flat and heaped, and a positive binding is a gain.", "known_errors": "This method missed our own marks against measurements. In r²SCAN+rVV10, dimers' binding on metals had a median error of 47% (0.09 eV; always guessing the measured median gives 34%), too strong in 6 of 14, with the right sign in 10 of 11 changes over 0.1 eV. Lone atoms' binding, nearly all on metals, had a median error of 26% (0.53 eV; always guessing the measured median gives 15%), too strong in 21 of 26, with the right sign in 48 of 62 changes over 0.1 eV. Whether the flat cluster of six is the lower gave the observed wetting in 50 of 59 pairs, and wrongly said 'wets' in 9 and 'does not wet' in 0, while guessing that metals alone are wetted gets 50. No nitride, silica or passivated face was among these. A search of twice the effort from another seed, on 25 random pairs of this sort, ended over 0.1 eV lower for 8 of 129 structures and as much higher for 1 (by at most 1.2 eV, or 11% of that one's binding against free atoms). It found 6 forms that the first hadn't, and missed 3. With a denser mesh (and a metal one layer thicker) or a wider sheet, the binding per atom of 12 clusters of four against free atoms moved by at most 0.09 eV (2%). Heaped less flat moved by at most 0.11 eV (10% of its mean size), but for one case whose new search missed the lowest heap, by 2.0 eV.", "energies_eV": {"heaped less flat, for the whole cluster (positive if flat is lower)": {"r²SCAN+rVV10": 1.63, "PBEsol": 1.69, "rev-vdW-DF2": 1.63, "HSE06+D3(BJ)": 1.7}, "binding per atom, against lone adatoms": {"r²SCAN+rVV10": 1.02, "PBEsol": 1.0, "rev-vdW-DF2": 1.05, "HSE06+D3(BJ)": 0.9}, "binding of the last atom, against a lone adatom": {"r²SCAN+rVV10": 2.03, "PBEsol": 2.0, "rev-vdW-DF2": 2.11, "HSE06+D3(BJ)": 1.79}, "energy per atom over the bulk metal": {"r²SCAN+rVV10": 2.72, "PBEsol": 2.86, "rev-vdW-DF2": 2.61}, "binding per atom, against free atoms": {"r²SCAN+rVV10": 4.86, "PBEsol": 5.52, "rev-vdW-DF2": 5.1, "HSE06+D3(BJ)": 4.64}}, "agreement_on_the_sign": {"heaped less flat, for the whole cluster (positive if flat is lower)": "all 4 methods agree", "binding per atom, against lone adatoms": "all 4 methods agree"}, "structures_in_r²SCAN+rVV10": {"surface_cell_ang": [[10.56, 0.0], [-4.69, 8.77]], "flat": {"shape": "a line", "raised_atoms": 0, "distances_between_neighbours_ang": [2.4], "each_atom's_nearest_in_the_slab_ang": ["N 2.01", "N 2.01"], "heights_over_the_clean_slab's_highest_atom_but_H_ang": [1.62, 1.62], "largest_move_of_a_slab_atom_but_H_ang": 0.29, "bader_charge_e": -0.74, "atoms'_Hirshfeld_moments_muB": [-0.3, 0.4], "moment_of_the_cell_muB": 0.0, "highest_filled_and_lowest_empty_level_on_the_mesh_from_the_vacuum_eV": [-4.86, -3.82], "binding_within_the_cluster_lifted_off_and_frozen_eV": 3.69, "binding_of_that_frozen_cluster_to_the_slab_eV": 6.02, "distance_to_its_periodic_image_ang": 8.5, "atoms_from_its_middle_ang": ["Ir 1.06 0.56 0.00", "Ir -1.06 -0.56 0.00"], "nearest_slab_atoms_ang": ["N 1.94 -0.33 -1.57", "N -0.79 -1.79 -1.56", "Al -2.23 0.99 -1.57", "Al 0.43 2.40 -1.56", "Al 0.24 -0.45 -2.47", "N -0.63 1.18 -2.57", "Al -2.51 -1.99 -2.42", "Al 3.05 0.98 -2.42", "N -3.34 -0.31 -2.47", "N 2.12 2.61 -2.47"]}, "heaped": {"shape": "a line", "raised_atoms": 1, "distances_between_neighbours_ang": [2.27], "each_atom's_nearest_in_the_slab_ang": ["Al 3.83", "N 2.22, N 2.23, Al 2.45, Al 2.46"], "heights_over_the_clean_slab's_highest_atom_but_H_ang": [3.53, 1.54], "largest_move_of_a_slab_atom_but_H_ang": 0.22, "bader_charge_e": -0.54, "atoms'_Hirshfeld_moments_muB": [1.7, 0.3], "moment_of_the_cell_muB": 2.0, "highest_filled_and_lowest_empty_level_on_the_mesh_from_the_vacuum_eV": [-4.71, -3.9], "binding_within_the_cluster_lifted_off_and_frozen_eV": 4.01, "binding_of_that_frozen_cluster_to_the_slab_eV": 4.07, "distance_to_its_periodic_image_ang": 9.1, "atoms_from_its_middle_ang": ["Ir 0.30 -0.46 1.00", "Ir -0.30 0.46 -1.00"], "nearest_slab_atoms_ang": ["N 0.64 1.73 -2.55", "N -1.90 0.38 -2.55", "Al 1.53 0.09 -2.58", "Al -1.03 -1.27 -2.58", "Al -0.93 1.62 -3.48", "N 0.57 -1.18 -3.51"]}}, "states_in_HSE06+D3(BJ)": {"flat": {"moment_of_the_cell_muB": 0.0, "highest_filled_and_lowest_empty_level_on_the_mesh_from_the_vacuum_eV": [-5.12, -3.3]}, "heaped": {"moment_of_the_cell_muB": 2.0, "highest_filled_and_lowest_empty_level_on_the_mesh_from_the_vacuum_eV": [-5.09, -3.2]}, "clean slab": {"band_edges_from_the_vacuum_on_a_2x2_mesh_through_Gamma_eV": [-6.3, -2.43]}, "D3's_part_of_heaped_less_flat_which_can_jump_with_coordination_eV": 0.21}, "lone_adatom": {"binding_against_the_free_atom_eV": {"r²SCAN+rVV10": 3.84, "PBEsol": 4.52, "rev-vdW-DF2": 4.04, "HSE06+D3(BJ)": 3.74}, "in_r²SCAN+rVV10": {"each_atom's_nearest_in_the_slab_ang": ["N 2.06, N 2.35"], "heights_over_the_clean_slab's_highest_atom_but_H_ang": [1.5], "largest_move_of_a_slab_atom_but_H_ang": 0.24, "bader_charge_e": -0.53, "atoms'_Hirshfeld_moments_muB": [0.8], "moment_of_the_cell_muB": 1.0, "highest_filled_and_lowest_empty_level_on_the_mesh_from_the_vacuum_eV": [-4.8, -3.4]}}, "free_atom's_unpaired_electrons": {"r²SCAN+rVV10": 3.0, "PBEsol": 3.0, "rev-vdW-DF2": 3.0, "HSE06+D3(BJ)": 3.0}, "bulk_metal_cohesive_energy_eV": {"r²SCAN+rVV10": 7.58, "PBEsol": 8.38, "rev-vdW-DF2": 7.71}, "clean_slab_in_r²SCAN+rVV10": {"band_edges_from_the_vacuum_on_a_2x2_mesh_through_Gamma_eV": [-5.83, -2.68]}, "run_times": ["relaxations with a learned potential, and not DFT, 5 runs (97 to 98 atoms): 1 to 12 s each on one shared H100.", "search for a cluster's structures on the learned potential PET-MAD-S v1.6.0, 2 runs (97 to 98 atoms): 263 to 550 s each on 8 vCPUs (AMD EPYC).", "search for a cluster's structures on the learned potential PET-OMat-S v1.0.0, 2 runs (97 to 98 atoms): 241 to 459 s each on 8 vCPUs (AMD EPYC).", "r²SCAN+rVV10 points of a first look at a cluster, in the DFT code, 12 runs (97 to 98 atoms): 90 to 337 s each on 8 vCPUs (AMD EPYC, Intel Xeon).", "r²SCAN+rVV10 points of a first look at a cluster (first steps chosen on PET-MAD-S v1.6.0, corrected to them), in the DFT code, 4 runs (97 to 98 atoms): 93 to 598 s each on 8 vCPUs (AMD EPYC, Intel Xeon).", "r²SCAN+rVV10 points of a first look at a cluster (first steps chosen on PET-OMat-S v1.0.0, corrected to them), in the DFT code, 4 runs (97 to 98 atoms): 168 to 382 s each on 8 vCPUs (AMD EPYC, Intel Xeon).", "r²SCAN+rVV10 points that relax a cluster, in the DFT code, 3 runs (97 to 98 atoms): 68 to 69 s each on 8 vCPUs (AMD EPYC).", "r²SCAN+rVV10 points that relax a cluster, with the search for lower states, in the DFT code, 4 runs (97 to 98 atoms): 167 to 656 s each on 16 vCPUs (AMD EPYC, Intel Xeon).", "PBEsol points that relax a cluster, with the search for lower states, in the DFT code, 3 runs (97 to 98 atoms): 78 to 276 s each on 16 vCPUs (AMD EPYC, Intel Xeon).", "rev-vdW-DF2 points that relax a cluster, with the search for lower states, in the DFT code, 3 runs (97 to 98 atoms): 114 to 413 s each on 16 vCPUs (AMD EPYC, Intel Xeon).", "HSE06+D3(BJ) single point of a cluster on its slab, with the search for lower states, in the DFT code, 3 runs (97 to 98 atoms): 27 to 88 s each on one H200.", "r²SCAN+rVV10 single points of a cluster lifted off its slab, with the search for lower states, in the DFT code, 2 runs (2 atoms): 115 to 160 s each on 8 vCPUs (AMD EPYC).", "r²SCAN+rVV10 relaxation of a clean slab (96 atoms): 105 s on 16 vCPUs (AMD EPYC).", "test of whether clusters break a slab's bonds, on the learned potential PET-MAD-S v1.6.0 (100 atoms): 177 s on 4 vCPUs (AMD EPYC).", "test of whether clusters break a slab's bonds, on the learned potential PET-OMat-S v1.0.0 (100 atoms): 113 s on 4 vCPUs (AMD EPYC).", "drawing of a cluster's random starts, 14 runs (97 to 102 atoms): 1 to 3 s each on 4 vCPUs (AMD EPYC).", "r²SCAN+rVV10 points that relax a cluster (first steps chosen on PET-OMat-S v1.0.0, corrected to them), in the DFT code (97 atoms): 145 s on 8 vCPUs (AMD EPYC).", "PBEsol relaxation of a clean slab, 2 runs (96 atoms): 12 to 35 s each on 16 vCPUs (AMD EPYC).", "rev-vdW-DF2 relaxation of a clean slab, 2 runs (96 atoms): 19 to 56 s each on 16 vCPUs (AMD EPYC).", "r²SCAN+rVV10 single point of a clean slab, with the search for lower states, in the DFT code (96 atoms): 64 s on 16 vCPUs (AMD EPYC).", "r²SCAN+rVV10 states of a free atom in the DFT code (1 atoms): 242 s on 8 vCPUs (AMD EPYC).", "r²SCAN+rVV10 relaxation of a bulk metal in the DFT code (1 atoms): 12 s on 8 vCPUs (AMD EPYC).", "r²SCAN+rVV10 single point of a clean slab, for its band edges, in the DFT code (96 atoms): 10 s on one H200.", "PBEsol single point of a clean slab, with the search for lower states, in the DFT code (96 atoms): 61 s on 16 vCPUs (AMD EPYC).", "PBEsol states of a free atom in the DFT code (1 atoms): 33 s on 8 vCPUs (AMD EPYC).", "PBEsol relaxation of a bulk metal in the DFT code (1 atoms): 8 s on 8 vCPUs (AMD EPYC).", "rev-vdW-DF2 single point of a clean slab, with the search for lower states, in the DFT code (96 atoms): 62 s on 16 vCPUs (AMD EPYC).", "rev-vdW-DF2 states of a free atom in the DFT code (1 atoms): 81 s on 8 vCPUs (AMD EPYC).", "rev-vdW-DF2 relaxation of a bulk metal in the DFT code (1 atoms): 10 s on 8 vCPUs (AMD EPYC).", "HSE06+D3(BJ) single point of a clean slab, with the search for lower states, in the DFT code (96 atoms): 27 s on one H200.", "HSE06+D3(BJ) states of a free atom in the DFT code (1 atoms): 86 s on 8 vCPUs (AMD EPYC).", "HSE06+D3(BJ) single point of a clean slab, for its band edges, in the DFT code (96 atoms): 9 s on one H100."]}